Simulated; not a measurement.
{"material": "I4mm BaSrTi₂O₆(100) [perovskite (110)] on P-4m2 InGaSb₂(100) [zincblende (110)]", "family": "junctions of semiconductors and insulators", "design": {"substrate": "InGaSb2", "film": "BaSrTi2O6", "fit": 1}, "method": "One abrupt interface between two stoichiometric slabs in vacuum, at 0 K, with the film strained to the substrate. Indices are on the axes of each space group's standard setting. Each crystal was relaxed beforehand in r²SCAN+rVV10 in VASP. The learned potential PET-MAD ranked its faces and endings, and with D3 chose the arrangement, and but for magnetic metals and some other magnets set the film's thinning and inner displacements and each slab's far face, which DFT holds as they are. r²SCAN+rVV10 in our DFT code (PAW, 480 eV, dipole correction) relaxed up to 6 Å on each side of the interface, and the same atoms of each slab alone, for up to three pairs of endings. The values are those of the pair with the highest work of separation less the cost of its two cuts, which is the potential's less what the bare slabs gain in DFT. Band edges are those of the unstrained bulk crystals in HSE06, plus any spin–orbit shift from r²SCAN in VASP, lined up by the atoms' potentials in each slab's middle, and followed to the interface along any field there.", "check_against_measurements": {"summary": "The valence offsets were compared with published measurements on 103 pairs, whatever face was measured, and the conduction offsets on 40, many of them derived from measured gaps. They were 0.91 and 0.93 eV off (root mean square). Half of the valence offsets were within 0.38 eV, but 19 missed by over 1 eV, and the worst by 3.9 eV. Sorted afterwards, those with a face that is said to be made neutral by a partly filled plane, or with a warning of a field, did no better than predicting no change, and those with a gap of over 6 eV were about 1.2 eV off. The work and the dipole are unchecked. About a fifth of the library was added after this comparison: most of its magnets, ordered alloys and semimetals, every crystal of over 24 atoms, and those with Pr, Nd or a noble gas.", "properties": {"valence offset": {"bar": "missed, with a mean error in a change of 0.92 eV, against a bar of 0.35 and 1.76 for predicting no change", "least_change_taken_as_resolved": "0.95 eV"}, "conduction offset": {"bar": "missed, with a mean error in a change of 0.70 eV, against a bar of 0.35 and 1.42 for predicting no change", "least_change_taken_as_resolved": "0.95 eV"}}}, "known_limit": "Our DFT code often warns that a k-mesh, which is shifted off Γ, lacks the crystal's symmetry. For 107 bulk crystals with that warning, the HSE06 gaps were within 0.1 eV of VASP's. Its effect on the slabs is untested.", "warnings": ["Under this face, InGaSb₂'s ordered cell has planes with unlike shares of In and Ga, where a random alloy's are alike. So its bare levels and the values belong to this ordering and ending, and needn't be the alloy's.", "InGaSb₂ is a small ordered cell, which stands for a crystal whose mixed atoms are usually disordered. Its gap and band edges may differ from a random one's by a few tenths of an eV.", "BaSrTi₂O₆ is a small ordered cell, which stands for a crystal whose mixed atoms are usually disordered. Its gap and band edges may differ from a random one's by a few tenths of an eV.", "Nothing tests how far the two crystals would react in time, or whether this interface could be grown. Other faces, endings or oxygen contents can give very different values."], "caution": "Some of these results are doubtful; see the notes after them.", "substrate": {"formula": "InGaSb2", "space_group": "P-4m2", "lattice_lengths_A": [4.445, 4.445, 6.388], "face": "(100)", "cells_in_the_ending": 1, "outer_planes_before_relaxing": "GaSb, InSb at 2.2 Å", "on_the_relaxed_bare_face": "each element's outermost atom lies at a depth of 0.0 Å for Sb, 0.9 Å for Ga and 2.4 Å for In", "hse06_gap_eV": 0.11, "r2scan_rvv10_gap_without_spin_orbit_coupling_eV": 0.06, "spin_orbit_coupling_included": true, "bare_ionisation_energy_eV": 4.59, "bare_electron_affinity_eV": 4.47}, "film": {"formula": "BaSrTi2O6", "space_group": "I4mm", "lattice_lengths_A": [5.577, 5.577, 7.928], "face": "(100)", "cells_in_the_ending": 1, "outer_planes_before_relaxing": "O₂, BaSrTi₂O₂ at 1.4 Å, O₄ at 2.8 Å (the cut goes through a plane of O₄, and leaves it partly filled, with O₂)", "on_the_relaxed_bare_face": "each element's outermost atom lies at a depth of 0.0 Å for O, 0.9 Å for Ba, 1.2 Å for Ti and 1.2 Å for Sr", "note": "The lattice lengths are the unstrained crystal's, and the bare levels the strained film's.", "hse06_gap_eV": 3.31, "r2scan_rvv10_gap_without_spin_orbit_coupling_eV": 2.23, "spin_orbit_coupling_included": true, "bare_ionisation_energy_eV": 7.11, "bare_electron_affinity_eV": 3.81}, "fit": "2 cells of BaSrTi₂O₆(100) on 3 of InGaSb₂(100), with [001] along [011], in 85.2 Å² and 200 atoms; the film is strained by −1.1% and −2.6% in the plane and +1.4% along its normal", "values": {"valence_offset_eV": -3.27, "conduction_offset_eV": -0.08, "work_of_separation_J_per_m2": 0.7, "shortest_distance_across_A": 1.9, "interface_dipole_eV": -0.74, "alignment": "between types I and II, as the two conduction edges are nearly level"}, "standard_errors": {"valence_offset_eV": 0.2, "conduction_offset_eV": 0.2, "interface_dipole_eV": 0.2}, "definitions": {"valence_offset_eV": "The film's valence edge less the substrate's.", "conduction_offset_eV": "The film's conduction edge less the substrate's.", "work_of_separation_J_per_m2": "The energy to part the interface into two relaxed slabs, with the film still strained.", "shortest_distance_across_A": "The shortest distance between an atom of the substrate and one of the film.", "interface_dipole_eV": "How far joining raises the film's levels against the substrate's, from where a common vacuum level puts them.", "standard_errors": "Rough allowances for tied endings, a field in a slab, charge in r²SCAN's bands or a semimetal's gap on the k-mesh. They aren't statistical, and leave out the method's own error."}, "search": ["the learned potential PET-MAD, with D3's dispersion, relaxed 32 placings of 2 pairs of endings, and has a work of separation of 0.75 J/m² for this one", "InGaSb₂ ends, before relaxing and in one cell of its face, in GaSb, InSb at 2.2 Å", "BaSrTi₂O₆ ends, before relaxing and in one cell of its face, in O₂, BaSrTi₂O₂ at 1.4 Å, O₄ at 2.8 Å (the cut goes through a plane of O₄, and leaves it partly filled, with O₂)", "InGaSb₂'s indices are on its ordered cell's axes, and its (100) is the (110) face of its parent zincblende", "BaSrTi₂O₆'s indices are on its ordered cell's axes, and its (100) is the (110) face of its parent perovskite"], "other_endings": ["in the same DFT with InGaSb₂ ending in InSb, GaSb at 2.2 Å, which ranks 0.04 J/m² behind: valence offset −3.29 eV, conduction offset −0.09 eV, dipole −0.61 eV and work of separation 0.66 J/m², with a bare ionisation energy of 4.44 eV for InGaSb₂ and O–In nearest across (its joined cell's furthest atom, of In, moved 0.66 Å; less sure, for charge in r²SCAN's own bands)"], "bonding": "shortest distance across 1.90 Å (O–Ga, the film's atom first); contacts within 1.17 times their covalent radii and 0.7 Å of both atoms' shortest: O–Ga 3.5 per nm² at 1.90–1.94 Å, Ti–Sb 2.3 per nm² at 2.96–3.20 Å, Ba–Sb 3.5 per nm² at 3.29–3.89 Å, Sr–Sb 1.2 per nm² at 3.53 Å", "structure": {"cell_A": [[4.445, 6.388, 0.0], [-8.889, 6.388, 0.0], [0.0, 0.0, 56.0]], "symbols": "In Sb Ga Sb In Sb Ga Sb In Sb Ga Sb In Sb Ga Sb In Sb Ga Sb In Sb Ga Sb In Sb Ga Sb In Sb Ga Sb In Sb Ga Sb In Sb Ga Sb In Sb Ga Sb In Sb Ga Sb In Sb Ga Sb In Sb Ga Sb In Sb Ga Sb O O Ba Sr Ti Ti O O O O O O Ba Sr Ti Ti O O O O O O Ba Sr Ti Ti O O O O O O Ba Sr Ti Ti O O O O O O Ba Sr Ti Ti O O O O O O Ba Sr Ti Ti O O O O O O Ba Sr Ti Ti O O O O O O Ba Sr Ti Ti O O O O O O Ba Sr Ti Ti O O O O O O Ba Sr Ti Ti O O O O O O Ba Sr Ti Ti O O O O O O Ba Sr Ti Ti O O O O O O Ba Sr Ti Ti O O O O O O Ba Sr Ti Ti O O O O", "substrate_atoms": 60, "positions_from_the_learned_potential_A": [[-4.45, 5.94, 8.15], [-2.23, 10.85, 7.4], [-2.22, 9.63, 9.78], [-4.44, 8.14, 9.84], [-4.44, 6.39, 12.06], [-2.22, 11.07, 12.06], [-2.22, 9.58, 14.28], [-4.44, 8.1, 14.28], [-4.44, 6.39, 16.5], [-2.22, 11.07, 16.5], [-2.22, 9.58, 18.73], [-4.44, 8.1, 18.73], [-4.44, 6.39, 20.95], [-2.22, 11.07, 20.95], [-2.24, 9.64, 23.23], [-4.44, 8.13, 23.08], [-4.58, 6.27, 25.16], [-2.26, 10.92, 25.57], [-2.21, 8.9, 27.54], [-4.65, 8.1, 27.18], [-4.45, 12.33, 8.15], [2.22, 4.46, 7.4], [2.23, 3.25, 9.78], [0.0, 1.75, 9.84], [0.0, 0.0, 12.06], [2.22, 4.68, 12.06], [2.22, 3.19, 14.28], [0.0, 1.71, 14.28], [0.0, 0.0, 16.5], [2.22, 4.68, 16.5], [2.22, 3.19, 18.73], [0.0, 1.71, 18.73], [0.0, 0.0, 20.95], [2.22, 4.68, 20.95], [2.23, 3.21, 23.16], [0.04, 1.69, 23.22], [-8.75, 6.51, 25.61], [2.31, 4.87, 25.21], [2.27, 3.52, 27.44], [0.07, 1.94, 27.8], [-0.01, 5.94, 8.15], [-2.23, 4.46, 7.4], [-2.22, 3.25, 9.78], [0.0, 8.14, 9.84], [-0.0, 6.39, 12.06], [-2.22, 4.68, 12.06], [-2.22, 3.19, 14.28], [-0.0, 8.1, 14.28], [-0.0, 6.39, 16.5], [-2.22, 4.68, 16.5], [-2.22, 3.19, 18.73], [-0.0, 8.1, 18.73], [-0.0, 6.39, 20.95], [-2.22, 4.68, 20.95], [-2.21, 3.15, 23.17], [-0.04, 8.11, 23.17], [-0.04, 6.33, 25.35], [-2.3, 4.67, 25.33], [-2.33, 3.08, 27.46], [0.13, 7.67, 27.77], [-4.75, 5.4, 48.6], [0.13, 7.02, 48.6], [-4.52, 7.81, 47.71], [-2.3, 10.99, 47.38], [-0.98, 7.67, 47.41], [-3.63, 4.74, 47.41], [-2.3, 6.2, 47.58], [-0.08, 9.4, 47.42], [-0.2, 7.0, 45.93], [-2.42, 8.67, 46.19], [-4.39, 5.4, 45.92], [-2.17, 3.73, 46.19], [-0.08, 9.4, 44.62], [-2.3, 6.22, 44.61], [-5.67, 6.28, 44.68], [-3.39, 9.37, 44.66], [-2.29, 10.98, 44.68], [-4.51, 7.79, 44.63], [-4.51, 5.39, 43.23], [-2.29, 3.79, 43.25], [-0.07, 6.99, 43.25], [-2.29, 8.59, 43.23], [-4.53, 7.82, 41.83], [-2.32, 11.02, 41.83], [-1.22, 7.85, 41.83], [-3.44, 4.65, 41.83], [-2.29, 6.19, 41.83], [-0.06, 9.37, 41.83], [-0.06, 6.99, 40.4], [-2.29, 8.58, 40.42], [-4.51, 5.39, 40.42], [-2.29, 3.79, 40.4], [-0.09, 9.41, 39.0], [-2.32, 6.23, 39.0], [-5.67, 6.25, 39.0], [-3.44, 9.44, 39.0], [-2.29, 10.98, 39.0], [-4.5, 7.78, 39.0], [-4.51, 5.39, 37.57], [-2.29, 3.79, 37.59], [-0.07, 6.99, 37.6], [-2.29, 8.59, 37.58], [-4.53, 7.82, 36.17], [-2.32, 11.02, 36.17], [-1.22, 7.85, 36.17], [-3.44, 4.65, 36.17], [-2.29, 6.19, 36.17], [-0.06, 9.37, 36.17], [-0.12, 7.0, 34.67], [-2.31, 8.61, 34.78], [-4.49, 5.39, 34.74], [-2.28, 3.79, 34.75], [-0.05, 9.43, 33.4], [-2.32, 6.2, 33.39], [-5.67, 6.25, 33.38], [-3.45, 9.42, 33.4], [-2.29, 10.97, 33.36], [-4.52, 7.8, 33.36], [-4.54, 5.48, 31.83], [-2.26, 3.91, 31.95], [0.0, 6.98, 31.77], [-2.24, 8.53, 32.06], [-4.5, 7.79, 30.5], [-2.27, 11.02, 30.75], [-1.3, 7.94, 30.61], [-3.29, 4.55, 30.65], [-2.26, 6.29, 30.44], [-0.03, 9.46, 30.61], [-2.39, 9.02, 29.43], [-2.4, 3.91, 29.15], [-0.3, 2.21, 48.6], [-4.31, 10.21, 48.6], [-0.08, 4.61, 47.71], [2.14, 7.79, 47.38], [-5.43, 10.86, 47.41], [0.82, 1.55, 47.41], [-6.74, 9.39, 47.58], [-4.52, 12.59, 47.42], [-4.64, 10.19, 45.93], [2.02, 5.47, 46.19], [0.05, 2.21, 45.92], [-6.62, 6.93, 46.19], [-4.52, 12.59, 44.62], [-6.75, 9.41, 44.61], [-1.23, 3.08, 44.68], [1.06, 6.18, 44.66], [2.15, 7.79, 44.68], [-0.06, 4.6, 44.63], [-0.06, 2.2, 43.23], [-6.73, 6.99, 43.25], [-4.51, 10.19, 43.25], [2.16, 5.39, 43.23], [-0.09, 4.62, 41.83], [2.12, 7.82, 41.83], [3.22, 4.65, 41.83], [1.0, 1.46, 41.83], [-6.73, 9.38, 41.83], [-4.5, 12.57, 41.83], [-4.51, 10.18, 40.4], [2.16, 5.39, 40.42], [-0.07, 2.2, 40.42], [-6.73, 6.99, 40.4], [-4.53, 12.61, 39.0], [-6.77, 9.42, 39.0], [-1.22, 3.06, 39.0], [1.0, 6.25, 39.0], [2.16, 7.78, 39.0], [-0.06, 4.58, 39.0], [-0.06, 2.2, 37.57], [-6.73, 6.99, 37.59], [-4.51, 10.19, 37.6], [2.16, 5.39, 37.58], [-0.09, 4.62, 36.17], [2.12, 7.82, 36.17], [3.22, 4.65, 36.17], [1.0, 1.46, 36.17], [-6.73, 9.38, 36.17], [-4.5, 12.57, 36.17], [-4.54, 10.2, 34.71], [2.14, 5.41, 34.73], [-0.05, 2.2, 34.71], [-6.73, 6.96, 34.8], [-4.56, 12.59, 33.35], [-6.77, 9.38, 33.29], [-1.11, 3.0, 33.33], [0.96, 6.24, 33.33], [2.13, 7.8, 33.29], [-0.05, 4.61, 33.31], [-0.2, 2.25, 31.85], [-6.82, 7.0, 32.1], [-4.46, 10.14, 31.84], [2.09, 5.38, 31.82], [-0.04, 4.63, 30.21], [2.19, 7.85, 30.64], [3.2, 4.63, 30.59], [-7.69, 7.62, 30.46], [-6.75, 9.26, 30.66], [-4.58, 12.53, 30.54], [2.5, 4.74, 28.89], [-6.58, 6.69, 29.49]], "relaxed_positions_A": [[-4.45, 5.94, 8.15], [-2.23, 10.85, 7.4], [-2.22, 9.63, 9.78], [-4.44, 8.14, 9.84], [-4.44, 6.39, 12.06], [-2.22, 11.07, 12.06], [-2.22, 9.58, 14.28], [-4.44, 8.1, 14.28], [-4.44, 6.39, 16.5], [-2.22, 11.07, 16.5], [-2.22, 9.58, 18.73], [-4.44, 8.1, 18.73], [-4.44, 6.39, 20.95], [-2.22, 11.07, 20.95], [-2.25, 9.64, 23.23], [-4.44, 8.12, 23.08], [-4.57, 6.29, 25.15], [-2.24, 10.94, 25.57], [-2.2, 8.91, 27.5], [-4.65, 8.04, 27.26], [-4.45, 12.33, 8.15], [2.22, 4.46, 7.4], [2.23, 3.25, 9.78], [0.0, 1.75, 9.84], [0.0, 0.0, 12.06], [2.22, 4.68, 12.06], [2.22, 3.19, 14.28], [0.0, 1.71, 14.28], [0.0, 0.0, 16.5], [2.22, 4.68, 16.5], [2.22, 3.19, 18.73], [0.0, 1.71, 18.73], [0.0, 0.0, 20.95], [2.22, 4.68, 20.95], [2.24, 3.19, 23.13], [0.05, 1.69, 23.24], [-8.73, 6.5, 25.6], [2.33, 4.86, 25.2], [2.31, 3.52, 27.44], [0.08, 1.95, 27.78], [-0.01, 5.94, 8.15], [-2.23, 4.46, 7.4], [-2.22, 3.25, 9.78], [0.0, 8.14, 9.84], [0.0, 6.39, 12.06], [-2.22, 4.68, 12.06], [-2.22, 3.19, 14.28], [0.0, 8.1, 14.28], [0.0, 6.39, 16.5], [-2.22, 4.68, 16.5], [-2.22, 3.19, 18.73], [0.0, 8.1, 18.73], [0.0, 6.39, 20.95], [-2.22, 4.68, 20.95], [-2.21, 3.15, 23.16], [-0.04, 8.11, 23.18], [-0.02, 6.31, 25.31], [-2.29, 4.67, 25.34], [-2.33, 3.07, 27.46], [0.13, 7.66, 27.75], [-4.75, 5.4, 48.59], [0.13, 7.02, 48.6], [-4.52, 7.81, 47.71], [-2.3, 10.99, 47.38], [-0.99, 7.67, 47.41], [-3.63, 4.75, 47.41], [-2.3, 6.2, 47.58], [-0.08, 9.4, 47.42], [-0.2, 7.0, 45.92], [-2.42, 8.67, 46.19], [-4.4, 5.4, 45.92], [-2.17, 3.74, 46.18], [-0.08, 9.4, 44.62], [-2.3, 6.22, 44.6], [-5.67, 6.28, 44.67], [-3.39, 9.37, 44.66], [-2.29, 10.98, 44.68], [-4.51, 7.79, 44.63], [-4.51, 5.4, 43.23], [-2.29, 3.8, 43.25], [-0.07, 6.99, 43.25], [-2.29, 8.59, 43.23], [-4.54, 7.82, 41.83], [-2.32, 11.02, 41.83], [-1.22, 7.85, 41.83], [-3.45, 4.65, 41.83], [-2.29, 6.19, 41.83], [-0.06, 9.37, 41.82], [-0.07, 6.99, 40.4], [-2.29, 8.59, 40.42], [-4.51, 5.4, 40.42], [-2.29, 3.8, 40.4], [-0.09, 9.42, 39.0], [-2.32, 6.23, 39.0], [-5.67, 6.25, 39.0], [-3.45, 9.45, 39.0], [-2.29, 10.98, 39.0], [-4.5, 7.78, 39.0], [-4.51, 5.4, 37.57], [-2.29, 3.8, 37.59], [-0.07, 6.99, 37.59], [-2.29, 8.59, 37.57], [-4.54, 7.82, 36.17], [-2.32, 11.02, 36.17], [-1.22, 7.85, 36.17], [-3.45, 4.65, 36.17], [-2.29, 6.19, 36.17], [-0.06, 9.37, 36.17], [-0.12, 7.0, 34.68], [-2.32, 8.62, 34.8], [-4.51, 5.39, 34.75], [-2.28, 3.8, 34.76], [-0.06, 9.43, 33.39], [-2.32, 6.21, 33.38], [-5.67, 6.25, 33.38], [-3.44, 9.42, 33.4], [-2.3, 10.97, 33.36], [-4.53, 7.81, 33.38], [-4.55, 5.48, 31.85], [-2.27, 3.92, 31.97], [0.0, 6.99, 31.79], [-2.25, 8.52, 32.07], [-4.51, 7.79, 30.54], [-2.28, 11.03, 30.73], [-1.31, 7.95, 30.59], [-3.29, 4.56, 30.64], [-2.28, 6.28, 30.47], [-0.05, 9.48, 30.63], [-2.37, 9.0, 29.43], [-2.4, 3.88, 29.18], [-0.3, 2.21, 48.59], [-4.31, 10.21, 48.6], [-0.08, 4.61, 47.71], [2.14, 7.79, 47.38], [-5.43, 10.86, 47.41], [0.82, 1.55, 47.41], [-6.74, 9.4, 47.58], [-4.52, 12.6, 47.42], [-4.64, 10.19, 45.92], [2.02, 5.48, 46.19], [0.05, 2.21, 45.92], [-6.62, 6.93, 46.18], [-4.52, 12.6, 44.62], [-6.75, 9.41, 44.6], [-1.23, 3.08, 44.67], [1.06, 6.18, 44.66], [2.15, 7.79, 44.68], [-0.07, 4.6, 44.63], [-0.07, 2.2, 43.23], [-6.73, 6.99, 43.25], [-4.51, 10.19, 43.25], [2.16, 5.39, 43.23], [-0.09, 4.62, 41.83], [2.12, 7.83, 41.83], [3.22, 4.66, 41.83], [1.0, 1.46, 41.83], [-6.73, 9.38, 41.83], [-4.5, 12.57, 41.82], [-4.51, 10.19, 40.4], [2.16, 5.39, 40.42], [-0.07, 2.2, 40.42], [-6.73, 6.99, 40.4], [-4.54, 12.61, 39.0], [-6.77, 9.42, 39.0], [-1.22, 3.06, 39.0], [1.0, 6.25, 39.0], [2.15, 7.78, 39.0], [-0.06, 4.58, 39.0], [-0.07, 2.2, 37.57], [-6.73, 6.99, 37.59], [-4.51, 10.19, 37.59], [2.16, 5.39, 37.57], [-0.09, 4.62, 36.17], [2.12, 7.83, 36.17], [3.22, 4.66, 36.17], [1.0, 1.46, 36.17], [-6.73, 9.38, 36.17], [-4.5, 12.57, 36.17], [-4.55, 10.2, 34.72], [2.13, 5.42, 34.74], [-0.05, 2.2, 34.72], [-6.74, 6.96, 34.81], [-4.56, 12.6, 33.35], [-6.78, 9.39, 33.29], [-1.12, 3.01, 33.33], [0.96, 6.25, 33.32], [2.13, 7.8, 33.31], [-0.06, 4.61, 33.32], [-0.2, 2.26, 31.86], [-6.83, 7.02, 32.12], [-4.46, 10.14, 31.84], [2.09, 5.39, 31.82], [-0.04, 4.63, 30.2], [2.18, 7.84, 30.62], [3.19, 4.62, 30.59], [-7.71, 7.63, 30.44], [-6.75, 9.28, 30.66], [-4.57, 12.52, 30.55], [2.5, 4.76, 28.89], [-6.6, 6.7, 29.5]], "largest_force_eV_per_A": 0.035}, "notes_on_the_results": {"warnings": ["r²SCAN inverts InGaSb₂'s bands, at least with spin–orbit coupling, so its shifts are those of its p and s levels at Γ, which were told apart once beforehand. Its edges are less sure for that.", "BaSrTi₂O₆'s bare levels, and so the dipole, are those of its partly filled plane, and may be far from a real surface's. So may the line-up, where the crystals hardly bond.", "In r²SCAN's narrower gaps the two crystals' bands overlap, so charge that passes between them may make the offsets too small."]}, "run_times": ["structure search with the learned potential PET-MAD and D3 (200 atoms): 571 s on 16 vCPUs (AMD EPYC).", "r²SCAN+rVV10 potentials and edges of a bulk crystal in our DFT code, 2 runs (4 to 10 atoms): 4 to 10 s each on 16 vCPUs (AMD EPYC).", "HSE06 band edges of a bulk crystal in our DFT code, 2 runs (4 to 10 atoms): 6 to 11 s each on 16 vCPUs (AMD EPYC).", "r²SCAN+rVV10 relaxation of a slab in our DFT code, 5 runs (60 to 200 atoms): 52 to 1,081 s each on 16 vCPUs (AMD EPYC, Intel Xeon).", "r²SCAN+rVV10 single point of a slab in our DFT code, 5 runs (60 to 200 atoms): 54 to 603 s each on 16 vCPUs (AMD EPYC, Intel Xeon)."]}